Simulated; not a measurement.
{"reaction": "Sn(CH3)4 + SiH3N(CH3)2 → Sn(N(CH3)2)(CH3)3 + SiH3CH3", "what": "Exchange of ligands in the gas: CH3 on Sn changes places with N(CH3)2 on the Si of SiH3N(CH3)2.", "about": "One reaction of two uncharged molecules in the gas. The first is a precursor for atomic layer or chemical vapour deposition, a fragment of one or the product of its earlier exchanges, and the other a co-reactant, etchant, by-product or radical that it may meet. Such reactions run where doses overlap, and are only analogues of those on a surface. The reaction was listed by rule, so the same pair may react faster in another way, and its molecules may never have been made. Each is taken as a monomer, though some, such as BH3 and many of Al's, dimerise. Formulas show which atoms are joined, and no multiple bonds.", "method": {"program": "PySCF 2.15.1, in Gaussian basis sets with density fitting. Elements beyond Kr have scalar-relativistic core potentials, and lighter ones no relativity.", "search": "The learned potential OrbMol-v2 searched each molecule's shapes, conformers and spins. It sought the path from random guesses with the bonds half made, and by drawing the free molecules together, and followed each saddle down on both sides. Isomers of one complex are taken to interconvert freely.", "structures": "The lowest few forms of each molecule and the lowest path's saddles were relaxed in ωB97X-D3(BJ), in def2-TZVP with def2-SVP on C and H. So were that path's intermediates, and the reactants' complex and the deepest one where the potential binds them by over 34 kJ/mol, in one whole spin. That functional also gave the harmonic vibrations (by finite differences), the dipoles, the Mayer bond orders and the Hirshfeld charges, whose free atoms are spherical, spin-restricted Hartree–Fock ones.", "energies": "Single points on those structures in def2-TZVPD, with no counterpoise correction. ωB97M-V is the main method, and each molecule has the spin that is lowest in it. Open shells are unrestricted, and so is a singlet saddle, pair's complex or molecule with a partly filled d shell, where ωB97X-D3(BJ) finds that lower. Those states were tested for stability only in that functional, from which the others start. The d⁰ molecules of Cr, Ru and Os were tested too, unless a doubt says otherwise, but are taken as open shells only where all four functionals prefer that by 8 kJ/mol or more, since exact exchange favours it. Other singlet molecules are restricted and untested. r²SCAN has no exact exchange, and usually puts barriers too low. Spin–orbit coupling is left out, but for the levels of free O, OH and halogen atoms, which are from separate first-order PBE0 runs in our DFT code.", "CCSD(T)": "On restricted Hartree–Fock orbitals with a frozen core, in def2-TZVPP, plus MP2's change on going to def2-QZVPP. It isn't extrapolated to a complete basis. Transition metals' outer s and p shells, and the d shells of Ga to Br and In to I, are correlated in these valence bases with no counterpoise correction, which overbinds their saddles and complexes (by up to 26 kJ/mol, or 39%, in a few tests in MP2).", "thermal_terms": "Ideal gases at 1 bar, of rigid rotors with unscaled harmonic vibrations, each in one conformer. The entropy of modes under about 100 cm⁻¹ is damped by Grimme's formula. All the methods share these terms.", "rates": "Transition-state theory from the free reactants over each saddle, with Eckart's tunnelling. That is in series with their meeting, as hard spheres 5 Å across, and with the products' parting, by detailed balance with such a meeting (or for a single product, with its falling apart at kT/h). They're forward rates, in the limit of high pressure, with any complex in a steady state. An error of 10 kJ/mol changes one eightfold at 300 °C. The shared entropies' error can be tenfold too, and isn't in the spread."}, "known_errors": ["Against measurements on small molecules, ωB97M-V missed three of our five marks. Its reaction enthalpies are off by 7 kJ/mol on average (8%) in 27 cases with no transition metal, which passed, and by 20 (24%) in 14 with one, which missed. Its 16 rates of abstraction are off threefold on average, which passed. Its 12 other rates are off twentyfold, and their changes between like cases by 106%, which missed. The worst are its only two of transition metals: Ti(NMe2)4 with NH3 is ten million times too slow, for no known reason, and Fe(CO)4 with H2, which changes spin, 20,000 times too fast. Its 20 activation energies are off by 7 kJ/mol (42%), which missed. In that order CCSD(T), which lacks that Ti case, is off by 6%, 16%, elevenfold, eightfold and 21%. Four more cases have no calculated rate. Nearly all the rates are of silanes and germanes, and none is of Mo, W, Ru, Rh or Ir, nor of an exchange between centres, a silylation, an addition to an oxo or a transfer of O.", "In 47 random cases with a rate, most of them small, a separate search from other random starts gave one over ten times higher in 1 (2%), by 300,000 times, and over ten times lower in 2.", "DFT refines only the potential's lowest saddle for a stage, unless that fails. "], "molecules": {"Sn(CH3)4": {"spin": "singlet", "reacting_bonds": ["Sn–C 2.14 Å, order 1.02"], "charges_e": ["Sn +0.52"], "dipole_D": 0.0, "symmetry_number": 12}, "SiH3N(CH3)2": {"spin": "singlet", "reacting_bonds": ["Si–N 1.72 Å, order 1.11"], "charges_e": ["Si +0.34"], "dipole_D": 1.06, "symmetry_number": 1}, "Sn(N(CH3)2)(CH3)3": {"spin": "singlet", "reacting_bonds": ["Sn–N 2.03 Å, order 0.82"], "charges_e": ["Sn +0.56"], "dipole_D": 0.98, "symmetry_number": 1}, "SiH3CH3": {"spin": "singlet", "reacting_bonds": ["Si–C 1.87 Å, order 1.10"], "charges_e": ["Si +0.31"], "dipole_D": 0.83, "symmetry_number": 3}}, "reaction_enthalpy_at_298_K_kJ_mol": {"ωB97M-V": 30.6, "PW6B95-D3(BJ)": 31.2, "PBE0-D3(BJ)": 29.5, "r²SCAN-D4": 27.4, "CCSD(T)": 27.8, "range": "3.8 kJ/mol, 13% of their mean size", "signs": "agree"}, "of_which_zero_point_kJ_mol": -1.8, "reaction_entropy_at_298_K_J_mol_K": -1.1, "ωB97M-V_reaction_free_energy_at_1_bar_kJ_mol": {"100 °C": 31.3, "200 °C": 31.8, "300 °C": 32.3, "400 °C": 32.9}, "paths": [{"whole_spin": "singlet", "tries": 128, "path": "The lowest found. A lower one may exist.", "stages": [{"imaginary_mode_cm-1": "224i", "enthalpy_over_the_free_reactants_at_298_K_kJ_mol": {"ωB97M-V": 158.7, "PW6B95-D3(BJ)": 158.2, "PBE0-D3(BJ)": 158.2, "r²SCAN-D4": 155.4, "range": "3.3 kJ/mol, 2% of their mean size", "signs": "agree"}, "of_which_zero_point_kJ_mol": 9.8, "entropy_at_298_K_J_mol_K": -204.7, "parting": ["Sn–C 2.52 Å, order 0.47", "Si–N 1.84 Å, order 0.73"], "forming": ["Sn–N 2.21 Å, order 0.43", "Si–C 2.35 Å, order 0.49"], "charge_on_the_first_reactants_atoms_e": -0.06, "structure_Å": "Sn 0.00 0.00 0.00; C 1.13 -1.47 -1.14; H 2.03 -0.95 -1.50; H 1.47 -2.32 -0.54; H 0.59 -1.85 -2.03; C 1.51 0.54 1.42; H 1.31 0.04 2.38; H 1.52 1.62 1.60; H 2.49 0.21 1.05; C -1.50 1.25 1.60; H -0.80 2.03 1.27; H -1.23 1.03 2.65; H -2.46 1.78 1.63; C -0.69 1.27 -1.56; H 0.15 1.49 -2.25; H -1.48 0.76 -2.13; H -1.10 2.21 -1.17; C -0.99 -2.11 1.91; H -0.82 -1.30 2.64; H -1.75 -2.80 2.32; H -0.05 -2.66 1.75; N -1.46 -1.53 0.64; C -1.71 -2.60 -0.35; H -2.05 -2.16 -1.29; H -0.78 -3.16 -0.53; H -2.48 -3.29 0.02; Si -2.95 -0.48 0.94; H -3.38 -0.20 2.33; H -3.29 0.40 -0.21; H -3.91 -1.63 0.67"}]}], "rates": {"°C": [100, 200, 300, 400], "log10_rate_constant_cm3_per_molecule_and_s": {"ωB97M-V": [-39.3, -34.4, -31.1, -28.8], "PW6B95-D3(BJ)": [-39.2, -34.3, -31.1, -28.8], "PBE0-D3(BJ)": [-39.2, -34.3, -31.1, -28.8], "r²SCAN-D4": [-38.8, -34.0, -30.9, -28.6], "range": [0.5, 0.4, 0.2, 0.2]}, "ωB97M-V_log10_chance_per_collision": [-29.8, -24.9, -21.7, -19.5], "ωB97M-V_limited_at_300_°C_by": "a saddle", "ωB97M-V_tunnelling_factor_at_the_highest_saddle": [1.0, 1.0, 1.0, 1.0]}, "run_times": ["search over shapes, conformers and spins, with the learned potential OrbMol-v2, 4 runs (8 to 22 atoms): 14 to 84 s each on 4 vCPUs (AMD EPYC, Intel Xeon).", "ωB97X-D3(BJ) relaxations and vibrations, and single points in four functionals, in PySCF, 2 runs (17 to 22 atoms): 384 to 1,235 s each on 8 vCPUs (AMD EPYC).", "ωB97X-D3(BJ) relaxations and vibrations, and single points in four functionals, in PySCF, 2 runs (8 to 13 atoms): 72 to 245 s each on 4 vCPUs (AMD EPYC).", "search for a reaction's path, with the learned potential OrbMol-v2, 2 runs (30 atoms): 1,148 to 1,388 s each on 16 vCPUs (AMD EPYC).", "ωB97X-D3(BJ) saddle search and vibrations, and single points in four functionals, in PySCF (30 atoms): 2,594 s on 16 vCPUs (AMD EPYC).", "CCSD(T) in a triple-zeta basis, and MP2 in that and a quadruple-zeta one, in PySCF (17 atoms): 1,463 s on 16 vCPUs (AMD EPYC).", "CCSD(T) in a triple-zeta basis, and MP2 in that and a quadruple-zeta one, in PySCF (13 atoms): 349 s on 8 vCPUs (AMD EPYC).", "CCSD(T) in a triple-zeta basis, and MP2 in that and a quadruple-zeta one, in PySCF (22 atoms): 4,332 s on 32 vCPUs (Intel Xeon).", "CCSD(T) in a triple-zeta basis, and MP2 in that and a quadruple-zeta one, in PySCF (8 atoms): 39 s on 4 vCPUs (AMD EPYC)."]}